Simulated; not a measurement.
{"formula": "BaHf4(PO4)6", "space_group": "R-3", "property": "Bader charges", "method": {"name": "r²SCAN, with Bader's analysis of the density", "program": "our DFT code", "known_error": "In our tests on over 100 crystals, our DFT code's and VASP's mean charges of an element differed by 0.01 e in the median, and by about 0.3 e at most, in perchlorates, where our DFT code's match a calculation with all the electrons."}, "notes": ["A Bader charge is not an oxidation state: in a salt it's usually smaller, and in an alloy it also counts how the atoms share the space.", "Our own script averages the atoms' charges, and gives any maximum of the density on a bond between two like atoms of a non-metal or metalloid to those atoms.", "The values leave out spin–orbit coupling.", "The remaining notes are on the crystal's structure and ground state.", "The gap in r²SCAN is typically 20 to 30% too narrow, by our tests."], "values": {"mean_charges_e": {"Ba": 1.71, "Hf": 2.86, "P": 3.92, "O": -1.53}, "mean_basin_volumes_Å3": {"Ba": 25.9, "Hf": 9.9, "P": 2.7, "O": 16.7}}, "structure": {"cell": {"a": 8.625, "c": 24.012}, "sites": [["Ba", "3a", 0, 0, 0], ["Hf", "6c", 0, 0, 0.1508], ["Hf", "6c", 0, 0, 0.3516], ["P", "18f", 0.0037, 0.288, 0.7486], ["O", "18f", -0.0053, 0.8128, 0.9068], ["O", "18f", 0.0223, 0.8194, 0.1982], ["O", "18f", 0.0575, 0.2182, 0.3987], ["O", "18f", 0.0736, 0.2227, 0.7004]], "relaxed_in": "r²SCAN", "starting_structure": "a guess, made by putting other elements into another crystal's structure, and relaxing or resizing it with learned potentials"}, "ground_state": {"method": "r²SCAN", "program": "our DFT code", "energy_above_hull_meV_per_atom": 0, "magnetic_order": "none"}, "notes_on_the_results": {"notes": ["The basins leave out 6% of the cell, where the density is under 0.001 electrons per bohr³."]}, "run_times": {"this_property": ["Our DFT code, r²SCAN single point with Bader charges (35 atoms, 98 k-points): 40 s on 16 vCPUs (AMD EPYC)."]}}